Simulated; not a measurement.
{"series": "Sc in place of Au at the dislocations of Au", "what_changes": "the dislocation", "about": "These values are gathered from the members' own records, and the series may have further members that aren't given here. A pair of members is compared in the methods that have both. The methods disagree on it if two put it in opposite orders, each by more than any stated margin, and it's otherwise too close to tell if one is within that margin. Signs are counted likewise. A percentage is null where the mean size is within the margin. Agreement between methods doesn't show that they're right.", "quantities": [{"quantity": "the binding energy at the best place found, in eV (positive for attraction)", "methods_and_checks": ["Plane-wave PAW DFT, on periodic arrays of dislocations 1 to 4 nm apart. PBEsol relaxed the structures, or RPBE those of Fe, Co and Ni, and the other methods are single points. This kind of calculation narrowly missed its check against measurements. r²SCAN gave 9 of 13 bindings within a factor of 1.5 (median error 18%), while H in Al, N in Fe, O in Ta and Ag in Al were 36 to 70% too weak. Differences between like cases had 13 of 16 signs right, but a median error of 53%, where 50% was allowed. That covers only the hosts Al, Fe, Ni, Cu, Ag, Ta and W."], "members": [{"member": "1/2⟨110⟩ 60° dislocation", "PBEsol": 0.04, "r²SCAN": 0.01, "RPBE": -0.01}, {"member": "1/2⟨110⟩ edge dislocation", "PBEsol": 0.07, "r²SCAN": 0.09, "RPBE": 0.08}], "agreement": {"margin": 0.03, "all methods": {"on_each_member's_sign": {"agree": 1, "disagree": 0, "too_close_to_tell": 1}, "on_each_pair's_order": {"agree": 0, "disagree": 0, "too_close_to_tell": 1}}, "r²SCAN against PBEsol": {"on_each_member's_sign": {"agree": 1, "disagree": 0, "too_close_to_tell": 1}, "on_each_pair's_order": {"agree": 0, "disagree": 0, "too_close_to_tell": 1}, "mean_difference": -0.005, "mean_absolute_difference_as_percent_of_the_mean_size": 45.5, "mean_absolute_difference_in_changes_between_members_as_percent_of_their_mean_size": 166.7}, "RPBE against PBEsol": {"on_each_member's_sign": {"agree": 1, "disagree": 0, "too_close_to_tell": 1}, "on_each_pair's_order": {"agree": 0, "disagree": 0, "too_close_to_tell": 1}, "mean_difference": -0.02, "mean_absolute_difference_as_percent_of_the_mean_size": 54.5, "mean_absolute_difference_in_changes_between_members_as_percent_of_their_mean_size": 200.0}}}]}